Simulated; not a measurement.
{"formula": "LaIrCu4", "space_group": "Cmmm", "property": "Bader charges", "method": {"name": "r²SCAN, with Bader's analysis of the density", "program": "our DFT code", "known_error": "In our tests on over 100 crystals, our DFT code's and VASP's mean charges of an element differed by 0.01 e in the median, and by about 0.3 e at most, in perchlorates, where our DFT code's match a calculation with all the electrons."}, "notes": ["A Bader charge is not an oxidation state: in a salt it's usually smaller, and in an alloy it also counts how the atoms share the space.", "Our own script averages the atoms' charges, and gives any maximum of the density on a bond between two like atoms of a non-metal or metalloid to those atoms.", "Electrons between the atoms, as in an electride, count as an atom's unless the density has a maximum there.", "The values leave out spin–orbit coupling."], "structure": {"cell": {"a": 4.961, "b": 9.375, "c": 4.034}, "sites": [["La", "2a", 0, 0, 0], ["Ir", "2c", 0.5, 0, 0.5], ["Cu", "4f", 0.25, 0.25, 0.5], ["Cu", "4i", 0, 0.3258, 0]], "relaxed_in": "r²SCAN", "starting_structure": "a guess, made by putting other elements into another crystal's structure, and relaxing or resizing it with learned potentials"}, "values": {"mean_charges_e": {"La": 1.56, "Ir": -1.04, "Cu": -0.13}, "mean_basin_volumes_Å3": {"La": 20.0, "Ir": 21.7, "Cu": 13.0}}, "ground_state": {"method": "r²SCAN", "program": "our DFT code", "energy_above_hull_meV_per_atom": 0, "magnetic_order": "none"}, "run_times": {"this_property": ["Our DFT code, r²SCAN single point with Bader charges (6 atoms, 960 k-points): 40 s on 4 vCPUs (AMD EPYC)."]}}